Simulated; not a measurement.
{"reaction": "MoI4 + SiH3 → MoI3 + SiH3I", "what": "Abstraction in the gas: SiH3 takes I from Mo.", "about": "One reaction of two uncharged molecules in the gas. The first is a precursor for atomic layer or chemical vapour deposition, a fragment of one or the product of its earlier exchanges, and the other a co-reactant, etchant, by-product or radical that it may meet. Such reactions run where doses overlap, and are only analogues of those on a surface. The reaction was listed by rule, so the same pair may react faster in another way, and its molecules may never have been made. Each is taken as a monomer, though some, such as BH3 and many of Al's, dimerise. Formulas show which atoms are joined, and no multiple bonds.", "method": {"program": "PySCF 2.15.1, in Gaussian basis sets with density fitting. Elements beyond Kr have scalar-relativistic core potentials, and lighter ones no relativity.", "search": "The learned potential OrbMol-v2 searched each molecule's shapes, conformers and spins. It sought the path from random guesses with the bonds half made, and by drawing the free molecules together, and followed each saddle down on both sides. Isomers of one complex are taken to interconvert freely.", "structures": "The lowest few forms of each molecule and the lowest path's saddles were relaxed in ωB97X-D3(BJ), in def2-TZVP with def2-SVP on C and H. So were that path's intermediates, and the reactants' complex and the deepest one where the potential binds them by over 34 kJ/mol, in one whole spin. That functional also gave the harmonic vibrations (by finite differences), the dipoles, the Mayer bond orders and the Hirshfeld charges, whose free atoms are spherical, spin-restricted Hartree–Fock ones.", "energies": "Single points on those structures in def2-TZVPD, with no counterpoise correction. ωB97M-V is the main method, and each molecule has the spin that is lowest in it. Open shells are unrestricted, and so is a singlet saddle, pair's complex or molecule with a partly filled d shell, where ωB97X-D3(BJ) finds that lower. Those states were tested for stability only in that functional, from which the others start. The d⁰ molecules of Cr, Ru and Os were tested too, unless a doubt says otherwise, but are taken as open shells only where all four functionals prefer that by 8 kJ/mol or more, since exact exchange favours it. Other singlet molecules are restricted and untested. r²SCAN has no exact exchange, and usually puts barriers too low. Spin–orbit coupling is left out, but for the levels of free O, OH and halogen atoms, which are from separate first-order PBE0 runs in our DFT code.", "CCSD(T)": "On restricted Hartree–Fock orbitals with a frozen core, in def2-TZVPP, plus MP2's change on going to def2-QZVPP. It isn't extrapolated to a complete basis. Transition metals' outer s and p shells, and the d shells of Ga to Br and In to I, are correlated in these valence bases with no counterpoise correction, which overbinds their saddles and complexes (by up to 26 kJ/mol, or 39%, in a few tests in MP2).", "thermal_terms": "Ideal gases at 1 bar, of rigid rotors with unscaled harmonic vibrations, each in one conformer. The entropy of modes under about 100 cm⁻¹ is damped by Grimme's formula. All the methods share these terms.", "rates": "Transition-state theory from the free reactants over each saddle, with Eckart's tunnelling. That is in series with their meeting, as hard spheres 5 Å across, and with the products' parting, by detailed balance with such a meeting (or for a single product, with its falling apart at kT/h). They're forward rates, in the limit of high pressure, with any complex in a steady state. An error of 10 kJ/mol changes one eightfold at 300 °C. The shared entropies' error can be tenfold too, and isn't in the spread."}, "known_errors": ["Against measurements on small molecules, ωB97M-V missed three of our five marks. Its reaction enthalpies are off by 7 kJ/mol on average (8%) in 27 cases with no transition metal, which passed, and by 20 (24%) in 14 with one, which missed. Its 16 rates of abstraction are off threefold on average, which passed. Its 12 other rates are off twentyfold, and their changes between like cases by 106%, which missed. The worst are its only two of transition metals: Ti(NMe2)4 with NH3 is ten million times too slow, for no known reason, and Fe(CO)4 with H2, which changes spin, 20,000 times too fast. Its 20 activation energies are off by 7 kJ/mol (42%), which missed. In that order CCSD(T), which lacks that Ti case, is off by 6%, 16%, elevenfold, eightfold and 21%. Four more cases have no calculated rate. Nearly all the rates are of silanes and germanes, and none is of Mo, W, Ru, Rh or Ir, nor of an exchange between centres, a silylation, an addition to an oxo or a transfer of O.", "In 47 random cases with a rate, most of them small, a separate search from other random starts gave one over ten times higher in 1 (2%), by 300,000 times, and over ten times lower in 2.", "DFT refines only the potential's lowest saddle for a stage, unless that fails. "], "molecules": {"MoI4": {"spin": "triplet", "other_spins_over_it_kJ_mol": {"singlet, as one determinant that mixes spins (⟨S²⟩ is 1.01 in ωB97M-V), so the pure spin's gap can be twice this": {"ωB97M-V": 33.4, "PW6B95-D3(BJ)": 30.6, "PBE0-D3(BJ)": 33.5, "r²SCAN-D4": 39.8}}, "reacting_bonds": ["Mo–I 2.53 Å, order 1.28"], "charges_e": ["Mo +0.34"], "dipole_D": 0.0, "symmetry_number": 12}, "SiH3": {"spin": "doublet", "dipole_D": 0.01, "symmetry_number": 3}, "MoI3": {"spin": "quartet", "charges_e": ["Mo +0.35"], "dipole_D": 0.0, "symmetry_number": 6}, "SiH3I": {"spin": "singlet", "reacting_bonds": ["Si–I 2.42 Å, order 1.14"], "charges_e": ["Si +0.28"], "dipole_D": 1.18, "symmetry_number": 3}}, "reaction_enthalpy_at_298_K_kJ_mol": {"ωB97M-V": -113.9, "PW6B95-D3(BJ)": -78.9, "PBE0-D3(BJ)": -81.5, "r²SCAN-D4": -63.8, "CCSD(T)": -85.6, "range": "50.1 kJ/mol, 59% of their mean size", "signs": "agree"}, "of_which_zero_point_kJ_mol": 8.8, "reaction_entropy_at_298_K_J_mol_K": 19.2, "ωB97M-V_reaction_free_energy_at_1_bar_kJ_mol": {"100 °C": -121.7, "200 °C": -124.3, "300 °C": -127.0, "400 °C": -129.8}, "paths": [{"whole_spin": "quartet", "tries": 192, "path": "The lowest found. A lower one may exist.", "stages": [{"saddle_between": "the reactants' complex and the products' complex, by descents in DFT", "imaginary_mode_cm-1": "122i", "enthalpy_over_the_free_reactants_at_298_K_kJ_mol": {"ωB97M-V": -81.4, "PW6B95-D3(BJ)": -74.6, "PBE0-D3(BJ)": -69.7, "r²SCAN-D4": -42.7, "range": "38.7 kJ/mol, 58% of their mean size", "signs": "agree"}, "of_which_zero_point_kJ_mol": 12.2, "entropy_at_298_K_J_mol_K": -156.3, "parting": ["Mo–I 2.64 Å, order 0.83"], "forming": ["Si–I 2.67 Å, order 0.65"], "other_bonds_between_the_two": ["Mo–Si 2.89 Å, order 0.34"], "charge_on_the_first_reactants_atoms_e": -0.02, "spin_on_them": 2.85, "structure_Å": "Mo 0.00 0.00 0.00; I 2.58 -0.10 -0.01; I -0.51 -0.55 2.53; I -0.59 -1.36 -2.11; I -1.40 2.14 -0.33; Si 0.81 1.74 2.16; H 1.36 2.57 1.08; H -0.23 2.51 2.88; H 1.90 1.30 3.06"}], "lowest_complexes_found": [{"what": "the products' complex", "enthalpy_over_the_free_reactants_at_298_K_kJ_mol": {"ωB97M-V": -147.0, "PW6B95-D3(BJ)": -119.7, "PBE0-D3(BJ)": -117.7, "r²SCAN-D4": -85.3, "range": "61.7 kJ/mol, 53% of their mean size", "signs": "agree"}, "entropy_at_298_K_J_mol_K": -130.2, "parting": ["Mo–I 2.81 Å, order 0.54"], "forming": ["Si–I 2.47 Å, order 0.98"], "charge_on_the_first_reactants_atoms_e": -0.14, "spin_on_them": 2.97}, {"what": "the reactants' complex", "enthalpy_over_the_free_reactants_at_298_K_kJ_mol": {"ωB97M-V": -83.9, "PW6B95-D3(BJ)": -89.8, "PBE0-D3(BJ)": -84.9, "r²SCAN-D4": -62.7, "range": "27.1 kJ/mol, 34% of their mean size", "signs": "agree"}, "entropy_at_298_K_J_mol_K": -154.9, "parting": ["Mo–I 2.56 Å, order 1.18"], "forming": ["Si–I 3.16 Å, order 0.15"], "other_bonds_between_the_two": ["Mo–Si 2.72 Å, order 0.48", "I–Si 3.17 Å, order 0.15", "I–Si 3.17 Å, order 0.15"], "charge_on_the_first_reactants_atoms_e": 0.05, "spin_on_them": 2.69}]}], "rates": {"°C": [100, 200, 300, 400], "log10_rate_constant_cm3_per_molecule_and_s": {"ωB97M-V": [-9.4, -9.3, -9.3, -9.3], "PW6B95-D3(BJ)": [-9.4, -9.3, -9.3, -9.3], "PBE0-D3(BJ)": [-9.4, -9.3, -9.3, -9.4], "r²SCAN-D4": [-9.5, -9.9, -10.4, -10.8], "range": [0.1, 0.6, 1.1, 1.5]}, "ωB97M-V_log10_chance_per_collision": [0.0, 0.0, 0.0, 0.0], "ωB97M-V_limited_at_300_°C_by": "the reactants' meeting, so this is only a ceiling, and the need to line up can make the real rate far lower", "ωB97M-V_tunnelling_factor_at_the_highest_saddle": [1.0, 1.0, 1.0, 1.0]}, "doubts": ["Some of these results are doubtful; see the notes after them."], "notes_on_the_results": {"doubts": ["Its highest saddle lies below the free reactants in electronic energy, where transition-state theory overstates the rate. No barrier was sought on the way into the complex before it."]}, "run_times": ["search over shapes, conformers and spins, with the learned potential OrbMol-v2, 4 runs (4 to 5 atoms): 12 to 15 s each on 4 vCPUs (AMD EPYC, Intel Xeon).", "ωB97X-D3(BJ) relaxations and vibrations, and single points in four functionals, in PySCF, 2 runs (4 to 5 atoms): 1,484 to 7,653 s each on 16 vCPUs (AMD EPYC).", "ωB97X-D3(BJ) relaxations and vibrations, and single points in four functionals, in PySCF, 2 runs (4 to 5 atoms): 22 to 50 s each on 4 vCPUs (AMD EPYC).", "search for a reaction's path, with the learned potential OrbMol-v2, 2 runs (9 atoms): 179 to 217 s each on 16 vCPUs (AMD EPYC).", "ωB97X-D3(BJ) saddle search and vibrations, and single points in four functionals, in PySCF (9 atoms): 5,395 s on 8 vCPUs (AMD EPYC).", "ωB97X-D3(BJ) relaxation of a complex, its vibrations, and single points in four functionals, in PySCF, 2 runs (9 atoms): 2,484 to 3,647 s each on 8 vCPUs (AMD EPYC).", "CCSD(T) in a triple-zeta basis, and MP2 in that and a quadruple-zeta one, in PySCF (5 atoms): 5,067 s on 32 vCPUs (AMD EPYC).", "CCSD(T) in a triple-zeta basis, and MP2 in that and a quadruple-zeta one, in PySCF, 2 runs (4 to 5 atoms): 16 to 39 s each on 4 vCPUs (AMD EPYC).", "CCSD(T) in a triple-zeta basis, and MP2 in that and a quadruple-zeta one, in PySCF (4 atoms): 3,621 s on 16 vCPUs (Intel Xeon)."]}